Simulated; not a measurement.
{"material": "P4₁2₁2 SiO₂(001) on Fm-3m PbTe(100)", "family": "junctions of semiconductors and insulators", "design": {"substrate": "PbTe", "film": "SiO2 P4_12_12", "fit": 1}, "method": "One abrupt interface between two stoichiometric slabs in vacuum, at 0 K, with the film strained to the substrate. Indices are on the axes of each space group's standard setting. Each crystal was relaxed beforehand in r²SCAN+rVV10 in VASP. The learned potential PET-MAD ranked its faces and endings, and with D3 chose the arrangement, and but for magnetic metals and some other magnets set the film's thinning and inner displacements and each slab's far face, which DFT holds as they are. r²SCAN+rVV10 in our DFT code (PAW, 480 eV, dipole correction) relaxed up to 6 Å on each side of the interface, and the same atoms of each slab alone, for up to three pairs of endings. The values are those of the pair with the highest work of separation less the cost of its two cuts, which is the potential's less what the bare slabs gain in DFT. That pair's bare substrate is then looked up in a table, made once beforehand, of the slabs that this library's calculations relaxed for the same cut of that face. The lowest in the same cell and on the same k-mesh is taken, unless one on another mesh, or in a smaller cell that tiles this one, is clearly lower. Any with more paired anions is passed over. Here that gives none that is over 0.05 J/m² lower than the search's own. The bare film is the search's own, and may not be its lowest. The film is then joined to the relaxed bare substrate again, as it is wherever under 0.5 J/m² of work is left. On that build the new cell ends 0.68 J/m² below the first, so it's reported, and its positions from the learned potential are that placing's. The single points of both bare slabs are then that build's too, as are the bulk runs that line the slabs up. HSE06's edges are from an earlier build, and keep the places that they have there against the middle of r²SCAN+rVV10's gap. Band edges are those of the unstrained bulk crystals in HSE06, plus any spin–orbit shift, lined up by the atoms' potentials in each slab's middle, and followed to the interface along any field there. The spin–orbit shifts of PbTe are HSE06's own, on that build. They're how far the whole zone's edges move, against the mean potential, when the coupling is turned on.", "check_against_measurements": {"summary": "The valence offsets were compared with published measurements on 103 pairs, whatever face was measured, and the conduction offsets on 40, many of them derived from measured gaps. They were 0.91 and 0.93 eV off (root mean square). Half of the valence offsets were within 0.38 eV, but 19 missed by over 1 eV, and the worst by 3.9 eV. Sorted afterwards, those with a face that is said to be made neutral by a partly filled plane, or with a warning of a field, did no better than predicting no change, and those with a gap of over 6 eV were about 1.2 eV off. The work and the dipole are unchecked. About a fifth of the library was added after this comparison: most of its magnets, ordered alloys and semimetals, every crystal of over 24 atoms, and those with Pr, Nd or a noble gas.", "properties": {"valence offset": {"bar": "missed, with a mean error in a change of 0.92 eV, against a bar of 0.35 and 1.76 for predicting no change", "least_change_taken_as_resolved": "0.95 eV"}, "conduction offset": {"bar": "missed, with a mean error in a change of 0.70 eV, against a bar of 0.35 and 1.42 for predicting no change", "least_change_taken_as_resolved": "0.95 eV"}}}, "known_limit": "Our DFT code often warns that a k-mesh, which is shifted off Γ, lacks the crystal's symmetry. For 107 bulk crystals with that warning, the HSE06 gaps were within 0.1 eV of VASP's. Its effect on the slabs is untested.", "warnings": ["Nothing tests how far the two crystals would react in time, or whether this interface could be grown. Other faces, endings or oxygen contents can give very different values."], "caution": "Some of these results are doubtful; see the notes after them.", "substrate": {"formula": "PbTe", "space_group": "Fm-3m", "lattice_lengths_A": [6.508, 6.508, 6.508], "face": "(100)", "cells_in_the_ending": 1, "outer_planes_before_relaxing": "PbTe, PbTe at 3.3 Å", "on_the_relaxed_bare_face": "each element's outermost atom lies at a depth of 0.0 Å for Te and 0.2 Å for Pb", "hse06_gap_eV": 0.2, "r2scan_rvv10_gap_without_spin_orbit_coupling_eV": 1.03, "spin_orbit_coupling_included": true, "bare_ionisation_energy_eV": 4.72, "bare_electron_affinity_eV": 4.51}, "film": {"formula": "SiO2", "space_group": "P4_12_12", "lattice_lengths_A": [4.954, 4.954, 6.855], "face": "(001)", "cells_in_the_ending": 1, "outer_planes_before_relaxing": "O, Si at 0.4 Å, O at 0.9 Å, O at 1.7 Å", "on_the_relaxed_bare_face": "each element's outermost atom lies at a depth of 0.0 Å for O and 1.2 Å for Si", "note": "The lattice lengths are the unstrained crystal's, and the bare levels the strained film's.", "hse06_gap_eV": 7.56, "r2scan_rvv10_gap_without_spin_orbit_coupling_eV": 6.27, "spin_orbit_coupling_included": false, "bare_ionisation_energy_eV": null, "bare_electron_affinity_eV": null}, "fit": "4 cells of SiO₂(001) on 5 of PbTe(100), with [010] along [01-3], in 105.9 Å² and 202 atoms; the film is strained by +3.9% and +3.9% in the plane and −1.6% along its normal", "values": {"valence_offset_eV": null, "conduction_offset_eV": null, "work_of_separation_J_per_m2": null, "shortest_distance_across_A": 3.43, "interface_dipole_eV": null, "alignment": null}, "standard_errors": {}, "definitions": {"valence_offset_eV": "The film's valence edge less the substrate's.", "conduction_offset_eV": "The film's conduction edge less the substrate's.", "work_of_separation_J_per_m2": "The energy to part the interface into two relaxed slabs, with the film still strained.", "shortest_distance_across_A": "The shortest distance between an atom of the substrate and one of the film.", "interface_dipole_eV": "How far joining raises the film's levels against the substrate's, from where a common vacuum level puts them."}, "search": ["PbTe ends, before relaxing and in one cell of its face, in PbTe, PbTe at 3.3 Å", "SiO₂ ends, before relaxing and in one cell of its face, in O, Si at 0.4 Å, O at 0.9 Å, O at 1.7 Å", "SiO₂ is chiral, and the search may have laid it in either hand"], "other_endings": null, "bonding": "shortest distance across 3.43 Å (O–Te, the film's atom first); contacts within 1.17 times their covalent radii and 0.7 Å of both atoms' shortest: none", "structure": {"cell_A": [[4.602, 9.203, 0.0], [-9.203, 4.602, 0.0], [0.0, 0.0, 53.76]], "symbols": "Pb Te Pb Te Pb Te Pb Te Pb Te Pb Te Pb Te Pb Te Pb Te Pb Te Pb Te Pb Te Pb Te Pb Te Pb Te Pb Te Pb Te Pb Te Pb Te Pb Te Pb Te Pb Te Pb Te Pb Te Pb Te Pb Te Pb Te Pb Te Pb Te Pb Te Pb Te Pb Te Pb Te Pb Te Pb Te O Si O O Si O O Si O O Si O O Si O O Si O O Si O O Si O O Si O O Si O O Si O O Si O O Si O O Si O O Si O O Si O O Si O O Si O O Si O O Si O O Si O O Si O O Si O O Si O O Si O O Si O O Si O O Si O O Si O O Si O O Si O O Si O O Si O O Si O O Si O O Si O O Si O O Si O O Si O O Si O O Si O O Si O O Si O O Si O", "substrate_atoms": 70, "positions_from_the_learned_potential_A": [[-4.61, 4.61, 6.94], [-2.31, 6.9, 6.79], [-2.3, 6.9, 9.92], [-4.6, 4.6, 10.02], [-4.6, 4.6, 13.31], [-2.3, 6.9, 13.31], [-2.3, 6.9, 16.56], [-4.6, 4.6, 16.56], [-4.6, 4.6, 19.82], [-2.3, 6.9, 19.82], [-2.3, 6.89, 23.2], [-4.61, 4.59, 23.11], [-4.61, 4.59, 26.18], [-2.3, 6.89, 26.33], [-4.61, 9.21, 6.94], [-2.31, 11.51, 6.79], [-2.3, 11.5, 9.92], [-4.6, 9.2, 10.02], [-4.6, 9.2, 13.31], [-2.3, 11.5, 13.31], [-2.3, 11.5, 16.56], [-4.6, 9.2, 16.56], [-4.6, 9.2, 19.82], [-2.3, 11.5, 19.82], [-2.3, 11.49, 23.2], [-4.61, 9.19, 23.11], [-4.61, 9.19, 26.18], [-2.3, 11.49, 26.33], [-0.01, 0.01, 6.94], [-6.91, 6.9, 6.79], [-6.9, 6.9, 9.92], [-4.6, 13.8, 10.02], [0.0, 0.0, 13.31], [-6.9, 6.9, 13.31], [-6.9, 6.9, 16.56], [0.0, 0.0, 16.56], [0.0, 0.0, 19.82], [-6.9, 6.9, 19.82], [-6.9, 6.89, 23.2], [-4.61, 13.79, 23.11], [-4.61, 13.79, 26.18], [-6.91, 6.89, 26.33], [-0.01, 4.61, 6.94], [2.3, 6.9, 6.79], [2.3, 6.9, 9.92], [-0.0, 4.6, 10.02], [0.0, 4.6, 13.31], [2.3, 6.9, 13.31], [2.3, 6.9, 16.56], [0.0, 4.6, 16.56], [0.0, 4.6, 19.82], [2.3, 6.9, 19.82], [2.3, 6.89, 23.2], [-0.01, 4.59, 23.11], [-0.01, 4.59, 26.18], [2.3, 6.89, 26.33], [-0.01, 9.21, 6.94], [-2.31, 2.3, 6.79], [-2.3, 2.3, 9.92], [-0.0, 9.2, 10.02], [0.0, 9.2, 13.31], [-2.3, 2.3, 13.31], [-2.3, 2.3, 16.56], [0.0, 9.2, 16.56], [0.0, 9.2, 19.82], [-2.3, 2.3, 19.82], [-2.3, 2.29, 23.2], [-0.01, 9.19, 23.11], [-0.01, 9.19, 26.18], [-2.3, 2.29, 26.33], [-5.3, 9.59, 46.97], [-1.74, 8.08, 46.21], [-4.01, 5.06, 45.96], [-2.99, 7.47, 45.42], [-3.79, 6.2, 44.83], [-5.2, 6.73, 44.29], [-2.92, 5.54, 43.63], [-6.27, 6.98, 43.1], [-4.52, 10.14, 42.62], [-5.58, 7.79, 41.89], [-4.72, 9.08, 41.41], [-3.27, 8.56, 40.93], [-5.52, 9.81, 40.21], [-2.21, 8.36, 39.72], [-3.99, 5.21, 39.24], [-2.93, 7.56, 38.52], [-3.79, 6.27, 38.04], [-5.24, 6.79, 37.56], [-2.98, 5.55, 36.83], [-6.3, 6.99, 36.35], [-4.51, 10.14, 35.87], [-5.58, 7.79, 35.15], [-4.72, 9.08, 34.67], [-3.28, 8.59, 34.19], [-5.51, 9.83, 33.51], [-2.35, 8.23, 32.93], [-3.96, 4.84, 32.06], [-3.22, 7.32, 31.9], [-3.56, 6.01, 31.04], [-4.87, 6.15, 30.07], [-2.22, 5.72, 30.15], [-6.45, 5.79, 30.07], [-7.01, 4.73, 28.9], [-7.6, 4.99, 46.97], [-4.04, 3.48, 46.21], [-1.71, 9.66, 45.96], [-5.29, 2.87, 45.42], [-1.49, 10.8, 44.83], [-2.9, 11.34, 44.29], [-0.62, 10.14, 43.63], [-3.96, 11.58, 43.1], [-6.82, 5.54, 42.62], [-3.28, 12.39, 41.89], [-7.02, 4.48, 41.41], [-5.57, 3.96, 40.93], [-7.82, 5.2, 40.21], [-4.51, 3.76, 39.72], [-1.69, 9.81, 39.24], [-5.23, 2.95, 38.52], [-1.49, 10.87, 38.04], [-2.94, 11.39, 37.56], [-0.68, 10.15, 36.83], [-4.0, 11.6, 36.35], [-6.82, 5.54, 35.87], [-3.28, 12.39, 35.15], [-7.02, 4.48, 34.67], [-5.63, 3.99, 33.97], [-7.94, 5.23, 33.55], [-4.53, 3.56, 32.85], [-2.02, 9.6, 32.14], [-0.42, 11.62, 31.83], [-1.26, 10.51, 31.05], [-2.26, 11.37, 30.08], [-0.34, 9.5, 30.16], [-2.92, 12.85, 30.07], [-6.89, 4.67, 31.23], [-0.7, 7.29, 46.97], [2.86, 5.78, 46.21], [0.59, 2.76, 45.96], [1.61, 5.17, 45.42], [0.82, 3.89, 44.83], [-0.6, 4.43, 44.29], [-7.53, 7.84, 43.63], [-1.66, 4.68, 43.1], [0.09, 7.84, 42.62], [-0.97, 5.49, 41.89], [-0.12, 6.78, 41.41], [1.34, 6.26, 40.93], [-0.92, 7.51, 40.21], [2.39, 6.06, 39.72], [0.61, 2.91, 39.24], [1.67, 5.25, 38.52], [0.81, 3.97, 38.04], [-0.64, 4.49, 37.56], [1.62, 3.24, 36.83], [-1.7, 4.69, 36.35], [0.09, 7.84, 35.87], [-0.97, 5.49, 35.15], [-0.12, 6.78, 34.67], [1.27, 6.29, 33.97], [-1.04, 7.53, 33.55], [2.37, 5.86, 32.85], [0.28, 2.7, 32.14], [1.88, 4.73, 31.83], [1.04, 3.61, 31.05], [0.04, 4.46, 30.08], [-7.25, 7.2, 30.16], [-0.62, 5.94, 30.07], [0.01, 6.97, 31.23], [-3.0, 2.68, 46.97], [0.56, 1.18, 46.21], [2.89, 7.36, 45.96], [-0.69, 0.57, 45.42], [3.12, 8.5, 44.83], [1.7, 9.04, 44.29], [-5.22, 12.44, 43.63], [0.64, 9.28, 43.1], [-2.22, 3.24, 42.62], [1.33, 10.09, 41.89], [-2.42, 2.18, 41.41], [-0.97, 1.66, 40.93], [-3.22, 2.9, 40.21], [0.09, 1.46, 39.72], [2.91, 7.51, 39.24], [-0.63, 0.65, 38.52], [3.12, 8.57, 38.04], [1.66, 9.09, 37.56], [3.92, 7.85, 36.83], [0.6, 9.29, 36.35], [-2.21, 3.24, 35.87], [1.33, 10.09, 35.15], [-2.42, 2.18, 34.67], [-0.98, 1.68, 34.19], [-3.21, 2.93, 33.51], [-0.05, 1.33, 32.93], [2.95, 7.14, 32.07], [3.69, 9.63, 31.9], [3.34, 8.31, 31.04], [2.04, 8.45, 30.07], [-4.52, 12.61, 30.15], [0.45, 8.09, 30.07], [-0.11, 7.03, 28.91]], "relaxed_positions_A": [[-4.61, 4.61, 6.94], [-2.31, 6.9, 6.79], [-2.3, 6.9, 9.92], [-4.6, 4.6, 10.02], [-4.6, 4.6, 13.31], [-2.3, 6.9, 13.31], [-2.3, 6.9, 16.56], [-4.6, 4.6, 16.56], [-4.6, 4.6, 19.82], [-2.3, 6.9, 19.82], [-2.32, 6.89, 23.19], [-4.61, 4.59, 23.12], [-4.64, 4.58, 26.2], [-2.36, 6.89, 26.3], [-4.61, 9.21, 6.94], [-2.31, 11.51, 6.79], [-2.3, 11.5, 9.92], [-4.6, 9.2, 10.02], [-4.6, 9.2, 13.31], [-2.3, 11.5, 13.31], [-2.3, 11.5, 16.56], [-4.6, 9.2, 16.56], [-4.6, 9.2, 19.82], [-2.3, 11.5, 19.82], [-2.31, 11.49, 23.18], [-4.61, 9.2, 23.08], [-4.6, 9.2, 26.15], [-2.31, 11.47, 26.31], [-0.01, 0.01, 6.94], [-6.91, 6.9, 6.79], [-6.9, 6.9, 9.92], [-4.6, 13.8, 10.02], [0.0, 0.0, 13.31], [-6.9, 6.9, 13.31], [-6.9, 6.9, 16.56], [0.0, 0.0, 16.56], [0.0, 0.0, 19.82], [-6.9, 6.9, 19.82], [-6.91, 6.91, 23.17], [-4.6, 13.81, 23.12], [-4.57, 13.81, 26.21], [-6.91, 6.95, 26.29], [-0.01, 4.61, 6.94], [2.3, 6.9, 6.79], [2.3, 6.9, 9.92], [-0.0, 4.6, 10.02], [0.0, 4.6, 13.31], [2.3, 6.9, 13.31], [2.3, 6.9, 16.56], [0.0, 4.6, 16.56], [0.0, 4.6, 19.82], [2.3, 6.9, 19.82], [2.31, 6.9, 23.2], [-0.01, 4.6, 23.12], [0.0, 4.62, 26.19], [2.33, 6.9, 26.32], [-0.01, 9.21, 6.94], [-2.31, 2.3, 6.79], [-2.3, 2.3, 9.92], [-0.0, 9.2, 10.02], [0.0, 9.2, 13.31], [-2.3, 2.3, 13.31], [-2.3, 2.3, 16.56], [0.0, 9.2, 16.56], [0.0, 9.2, 19.82], [-2.3, 2.3, 19.82], [-2.31, 2.29, 23.23], [-0.0, 9.19, 23.12], [-0.02, 9.15, 26.19], [-2.31, 2.3, 26.38], [-5.29, 9.58, 46.96], [-1.73, 8.07, 46.2], [-4.01, 5.05, 45.96], [-2.99, 7.47, 45.41], [-3.78, 6.19, 44.82], [-5.2, 6.73, 44.28], [-2.92, 5.53, 43.62], [-6.26, 6.97, 43.1], [-4.51, 10.13, 42.61], [-5.57, 7.78, 41.88], [-4.72, 9.07, 41.4], [-3.26, 8.55, 40.92], [-5.52, 9.8, 40.2], [-2.2, 8.35, 39.72], [-3.99, 5.2, 39.23], [-2.92, 7.55, 38.51], [-3.78, 6.26, 38.03], [-5.24, 6.78, 37.55], [-2.98, 5.54, 36.83], [-6.3, 6.98, 36.34], [-4.51, 10.13, 35.86], [-5.57, 7.78, 35.14], [-4.72, 9.07, 34.66], [-3.27, 8.58, 34.19], [-5.51, 9.82, 33.51], [-2.35, 8.22, 32.93], [-3.96, 4.84, 32.05], [-3.23, 7.32, 31.9], [-3.57, 6.0, 31.03], [-4.87, 6.15, 30.05], [-2.22, 5.71, 30.16], [-6.45, 5.79, 30.05], [-7.01, 4.72, 28.89], [-7.59, 4.98, 46.96], [-4.03, 3.47, 46.2], [-1.71, 9.66, 45.96], [-5.29, 2.86, 45.41], [-1.48, 10.79, 44.82], [-2.9, 11.33, 44.28], [-0.62, 10.13, 43.62], [-3.96, 11.57, 43.1], [-6.81, 5.53, 42.61], [-3.27, 12.39, 41.88], [-7.02, 4.47, 41.4], [-5.56, 3.95, 40.92], [-7.82, 5.2, 40.2], [-4.5, 3.75, 39.72], [-1.68, 9.8, 39.23], [-5.23, 2.95, 38.51], [-1.48, 10.87, 38.03], [-2.94, 11.38, 37.55], [-0.68, 10.14, 36.83], [-4.0, 11.59, 36.34], [-6.81, 5.53, 35.86], [-3.27, 12.39, 35.14], [-7.02, 4.47, 34.66], [-5.63, 3.98, 33.97], [-7.93, 5.23, 33.55], [-4.52, 3.56, 32.85], [-2.01, 9.59, 32.14], [-0.41, 11.62, 31.82], [-1.26, 10.5, 31.05], [-2.28, 11.35, 30.1], [-0.35, 9.5, 30.14], [-2.92, 12.84, 30.06], [-6.9, 4.67, 31.21], [-0.69, 7.28, 46.96], [2.87, 5.77, 46.2], [0.6, 2.75, 45.96], [1.62, 5.17, 45.41], [0.82, 3.89, 44.82], [-0.6, 4.42, 44.28], [-7.52, 7.83, 43.62], [-1.66, 4.67, 43.1], [0.09, 7.83, 42.61], [-0.97, 5.48, 41.88], [-0.11, 6.77, 41.4], [1.34, 6.25, 40.92], [-0.92, 7.5, 40.2], [2.4, 6.05, 39.72], [0.62, 2.9, 39.23], [1.68, 5.25, 38.51], [0.82, 3.96, 38.03], [-0.63, 4.48, 37.55], [1.62, 3.24, 36.83], [-1.69, 4.68, 36.34], [0.09, 7.83, 35.86], [-0.97, 5.48, 35.14], [-0.11, 6.77, 34.66], [1.28, 6.29, 33.97], [-1.04, 7.52, 33.55], [2.38, 5.86, 32.84], [0.27, 2.7, 32.13], [1.88, 4.72, 31.82], [1.04, 3.61, 31.04], [0.04, 4.47, 30.07], [-7.25, 7.2, 30.15], [-0.63, 5.95, 30.07], [0.01, 6.97, 31.23], [-2.99, 2.68, 46.96], [0.57, 1.17, 46.2], [2.9, 7.35, 45.96], [-0.69, 0.56, 45.41], [3.12, 8.49, 44.82], [1.71, 9.03, 44.28], [-5.22, 12.43, 43.62], [0.64, 9.27, 43.1], [-2.21, 3.23, 42.61], [1.33, 10.09, 41.88], [-2.41, 2.17, 41.4], [-0.96, 1.65, 40.92], [-3.22, 2.89, 40.2], [0.1, 1.45, 39.72], [2.92, 7.5, 39.23], [-0.62, 0.64, 38.51], [3.12, 8.56, 38.03], [1.67, 9.08, 37.55], [3.92, 7.84, 36.83], [0.61, 9.29, 36.34], [-2.21, 3.23, 35.86], [1.33, 10.09, 35.14], [-2.41, 2.17, 34.66], [-0.97, 1.68, 34.19], [-3.2, 2.93, 33.51], [-0.04, 1.32, 32.93], [2.96, 7.13, 32.05], [3.69, 9.62, 31.9], [3.35, 8.31, 31.03], [2.03, 8.47, 30.08], [-4.53, 12.63, 30.12], [0.46, 8.09, 30.08], [-0.1, 7.04, 28.91]], "largest_force_eV_per_A": 0.027}, "notes_on_the_results": {"warnings": ["Spin–orbit coupling may close or invert PbTe's gap, so its edges may be out by a few tenths of an eV.", "The joined cell has rearranged, moving an atom of O in SiO₂ by 2.7 Å, and another search could end elsewhere.", "Alone, the slab of SiO₂ has rearranged, moving an atom of O by 2.7 Å, much as in the joined cell. Its bare levels are that slab's, and the work is measured against it.", "The comparison with measurements had each search's own bare slabs and joined cell, so it doesn't test a work that is found this way.", "The comparison with measurements had no search of the whole zone, and took every spin–orbit shift from r²SCAN, so it doesn't test how the edges of PbTe are found here."], "why_null": "Values of bare_ionisation_energy_eV, bare_electron_affinity_eV, valence_offset_eV, conduction_offset_eV, work_of_separation_J_per_m2, interface_dipole_eV, alignment and other_endings that aren't known to be sound are left out."}, "run_times": ["structure search with the learned potential PET-MAD and D3 (202 atoms): 767 s on 16 vCPUs (AMD EPYC).", "r²SCAN+rVV10 potentials and edges of a bulk crystal in our DFT code, 2 runs (2 to 12 atoms): 4 to 8 s each on 16 vCPUs (AMD EPYC, Intel Xeon).", "HSE06 band edges of a bulk crystal in our DFT code, 2 runs (2 to 12 atoms): 7 to 8 s each on 16 vCPUs (AMD EPYC).", "r²SCAN+rVV10 relaxation of a slab in our DFT code, 5 runs (70 to 202 atoms): 26 to 867 s each on 16 vCPUs (AMD EPYC).", "r²SCAN+rVV10 single point of a slab in our DFT code, 5 runs (70 to 202 atoms): 19 to 239 s each on 16 vCPUs (AMD EPYC, Intel Xeon).", "r²SCAN+rVV10 single point of a slab in our DFT code, 2 runs (202 atoms): 141 to 360 s each on 16 vCPUs (AMD EPYC, Intel Xeon).", "r²SCAN+rVV10 single point of a slab in our DFT code, 2 runs (70 to 132 atoms): 32 to 49 s each on 8 vCPUs (AMD EPYC).", "potentials and band edges of a bulk crystal in our DFT code, in r²SCAN+rVV10, 2 runs (2 to 12 atoms): 6 to 8 s each on 16 vCPUs (Intel Xeon).", "search of a film's placings with the learned potential PET-MAD and D3 (202 atoms): 106 s on 16 vCPUs (Intel Xeon).", "r²SCAN+rVV10 relaxation of a slab in our DFT code (202 atoms): 189 s on 32 vCPUs (Intel Xeon).", "HSE06 band edges of PbTe, at listed points and over the zone, in our DFT code (2 atoms): 8 s on 16 vCPUs (AMD EPYC).", "HSE06 band edges of PbTe over the zone, without and with spin–orbit coupling, each started from r²SCAN, in our DFT code (2 atoms): 23 s on 16 vCPUs (Intel Xeon).", "HSE06 band edges of SiO₂, at listed points and over the zone, in our DFT code (12 atoms): 13 s on 16 vCPUs (AMD EPYC)."]}